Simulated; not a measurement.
{"formula": "Cs2SrP4O12", "space_group": "I-4", "property": "Bader charges", "method": {"name": "r²SCAN, with Bader's analysis of the density", "program": "our DFT code", "known_error": "In our tests on over 100 crystals, our DFT code's and VASP's mean charges of an element differed by 0.01 e in the median, and by about 0.3 e at most, in perchlorates, where our DFT code's match a calculation with all the electrons."}, "notes": ["A Bader charge is not an oxidation state: in a salt it's usually smaller, and in an alloy it also counts how the atoms share the space.", "Our own script averages the atoms' charges, and gives any maximum of the density on a bond between two like atoms of a non-metal or metalloid to those atoms.", "The remaining notes are on the crystal's structure and ground state.", "The gap in r²SCAN is typically 20 to 30% too narrow, by our tests."], "structure": {"cell": {"a": 7.835, "c": 10.534}, "sites": [["Cs", "4e", 0, 0, 0.1741], ["Sr", "2c", 0, 0.5, 0.25], ["P", "8g", 0.1598, 0.2043, 0.5241], ["O", "8g", 0.0387, 0.8149, 0.5659], ["O", "8g", 0.1429, 0.6808, 0.0576], ["O", "8g", 0.1829, 0.7401, 0.3567]], "relaxed_in": "r²SCAN", "starting_structure": "a guess, made by putting other elements into another crystal's structure, and relaxing or resizing it with learned potentials"}, "values": {"mean_charges_e": {"Cs": 0.91, "Sr": 1.75, "P": 3.85, "O": -1.58}, "mean_basin_volumes_Å3": {"Cs": 33.0, "Sr": 17.4, "P": 3.0, "O": 17.0}}, "ground_state": {"method": "r²SCAN", "program": "our DFT code", "energy_above_hull_meV_per_atom": 0, "magnetic_order": "none"}, "notes_on_the_results": {"notes": ["The basins leave out 8% of the cell, where the density is under 0.001 electrons per bohr³."]}, "run_times": {"this_property": ["Our DFT code, r²SCAN single point with Bader charges (19 atoms, 5×5×5 k-mesh): 46 s on 4 vCPUs (Intel Xeon)."]}}